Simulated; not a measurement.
{"property": "how strain changes a point defect's energies", "host": "zinc-blende InP", "formula": "InP", "defect": "Cd on a site of In paired with O on a site of P", "symbol": "Cd_In–O_P", "method": "Plane-wave PAW DFT, in a supercell of 256 sites with one k-point away from Γ, Gaussian smearing of 0.01 eV and no symmetry, at 0 K and without vibrations, dispersion or spin–orbit coupling. Each charge starts from its own lowest site, structure and spin, which a search of many sites, rebonded shapes and random moves had found in r²SCAN and HSE06, without strain and with an older build. HSE06 relaxed the atoms to 0.005 eV/Å without strain, and to 0.01 at each strain of the series. DD-r²SCAN and r²SCAN each moved the atoms again, without strain. Each method has its own lattice and elastic constants, and its cutoff's middle is 510 eV in HSE06, 570 eV in DD-r²SCAN and 570 eV in r²SCAN. DD-r²SCAN is a dielectric-dependent global hybrid on r²SCAN, whose 10.3% of exact exchange is the inverse of r²SCAN's optical permittivity. Each relaxed cell was searched for lower electronic states. A strained one starts from the unstrained structure and magnetic order, so another form may come lower under strain. Dipoles come from the stress less the perfect supercell's, averaged over the defect's own symmetry.", "known_error": "Against measurements, and as a share of their mean size, HSE06 missed the volumes of 12 dopants in Si, Ge, GaAs and diamond by 20% on average, the pressure shifts of 16 levels in Si, Ge, GaAs and InP by 19%, and the traceless dipoles of 6 defects in Si and diamond by 26%, with every clear sign right. Most of those levels' shifts are largely the band's own. No other host was checked, and so no oxide or nitride.", "definitions": "Strain and stress are positive in tension. The conventional cell's a lies along x and its b in the plane of x and y, and tensors are listed as xx, yy, zz, yz, xz and xy. The elastic dipole is minus the formation energy's slope in the strain, with the atoms' chemical potentials fixed. The relaxation volume is that energy's slope in the pressure, where 1 Å³ is 6.24 meV/GPa. It's the crystal's change of volume at a fixed number of sites. An atom's listed neighbours are only its nearest, and may leave out bonds that are over about a tenth longer. Under biaxial strain the crystal is a film on the named plane with a free face, and under uniaxial stress a bar along the named direction with free sides, both by linear elasticity. Slopes are for the printed orientation under each equivalent plane or direction. The series takes at each sign the one that lowers the energy most, as if the defect could turn.", "notes": [], "host_crystal": {"space_group": "F-43m", "a_b_c_Å": {"HSE06": [5.902, 5.902, 5.902], "DD-r²SCAN": [5.892, 5.892, 5.892], "r²SCAN": [5.907, 5.907, 5.907]}, "volume_per_atom_Å3": {"HSE06": 25.7, "DD-r²SCAN": 25.57, "r²SCAN": 25.76}, "bulk_modulus_GPa": {"HSE06": 69, "DD-r²SCAN": 71, "r²SCAN": 68}, "elastic_constants_in_HSE06_GPa": {"C11": 100, "C12": 54, "C44": 47}, "band_gap_eV": {"HSE06": 1.36, "DD-r²SCAN": 1.53, "r²SCAN": 1.03}, "gap_under_pressure_meV_per_GPa": {"HSE06": 88.6, "DD-r²SCAN": 87.6, "r²SCAN": 85.4}}, "states": [{"charge": 0, "net_spin_μB": 0, "structure_in_HSE06": {"point_group_within_0.04_Å": "3m", "in_words": "One Cd has 3 P at 2.50 Å, and lies 0.36 Å from a site of In, which in the perfect crystal has 4 neighbours at a mean 2.56 Å. One O has 3 In at 2.19 Å, and lies 0.48 Å from a site of P, which in the perfect crystal has 4 neighbours at a mean 2.56 Å.", "nearest_atoms_Å": ["Cd 0.98 -0.98 -0.98", "O -0.98 0.98 0.98", "In -2.08 2.08 -0.56", "In 0.56 2.08 2.08", "In -2.08 -0.56 2.08", "P -0.74 -2.27 -2.27", "P 2.27 0.74 -2.27", "P 2.27 -2.27 0.74"]}, "Bader_charges_and_volumes_in_HSE06": "Cd +0.64 e and 24.8 Å³; O -1.28 e and 18.8 Å³; the perfect host's In +0.99 e and 21.4 Å³; the perfect host's P -0.99 e and 30.0 Å³", "elastic_dipole_eV": {"HSE06": [-6.0, -6.0, -6.0, 1.9, -1.9, -1.9], "DD-r²SCAN": [-6.8, -6.8, -6.8, 1.6, -1.6, -1.6], "r²SCAN": [-6.8, -6.8, -6.8, 1.4, -1.4, -1.4]}, "relaxation_volume_Å3": {"HSE06": -13.9, "DD-r²SCAN": -15.2, "r²SCAN": -15.9}, "slopes_of_the_formation_energy": {"meV_per_%_of_biaxial_strain": {"(0 0 1), (0 1 0), (1 0 0)": {"HSE06": 56, "DD-r²SCAN": 61, "r²SCAN": 61}}, "meV_per_%_of_strain_under_uniaxial_stress": {"[1 1 0], [0 1 -1], [1 0 1]": {"HSE06": 47, "DD-r²SCAN": 47, "r²SCAN": 45}, "[1 -1 0], [1 0 -1], [0 1 1]": {"HSE06": 8, "DD-r²SCAN": 14, "r²SCAN": 16}}}}], "agreement_of_the_methods": "Each of the defect's volumes and slopes has 3 methods. Of the 4 that aren't close to zero, they agree on every sign, and their range is a median 11% of the largest size.", "series_in_HSE06": {"hydrostatic_pressure": {"volume_change_%": [-1.5, 0.0, 1.5], "pressure_GPa": [1.08, 0.0, -1.0], "band_gap_eV": [1.456, 1.364, 1.272], "charge_0": {"change_in_formation_energy_meV": [-96, 0, 85], "mean_distance_from_Cd_to_its_3_nearest_P_Å": [2.496, 2.503, 2.512], "mean_distance_from_O_to_its_3_nearest_In_Å": [2.19, 2.195, 2.2]}}, "biaxial_strain_on_(0 0 1)_unless_another_is_named": {"strain_%": [-2.0, -1.0, 0.0, 1.0, 2.0], "stress_GPa": [-2.05, -0.99, 0.0, 0.94, 1.82], "volume_change_per_unit_strain": 0.93, "band_gap_eV": [1.398, 1.384, 1.364, 1.24, 1.119], "charge_0": {"change_in_formation_energy_meV": [-135, -62, 0, 50, 91], "mean_distance_from_Cd_to_its_3_nearest_P_Å": [2.495, 2.499, 2.503, 2.509, 2.515], "mean_distance_from_O_to_its_3_nearest_In_Å": [2.188, 2.191, 2.195, 2.198, 2.202]}}, "uniaxial_stress_along_[1 1 0]_unless_another_is_named": {"strain_%": [-1.0, 0.0, 1.0], "stress_GPa": [-0.97, 0.0, 0.94], "volume_change_per_unit_strain": 0.46, "band_gap_eV": [1.339, 1.364, 1.302], "charge_0": {"direction": ["[1 1 0]", null, "[1 -1 0]"], "change_in_formation_energy_meV": [-48, 0, 4], "mean_distance_from_Cd_to_its_3_nearest_P_Å": [2.498, 2.503, 2.503], "mean_distance_from_O_to_its_3_nearest_In_Å": [2.19, 2.195, 2.192]}}}, "run_times": ["HSE06 relaxation and search for lower states of the perfect supercell, in the DFT code (256 atoms): 87 s on one H200.", "HSE06 relaxation and search for lower states, in the DFT code (256 atoms): 112 s on one H100.", "HSE06 relaxations and searches for lower states under strain of the perfect supercell, in the DFT code, 3 runs (256 atoms): 165 to 314 s each on one H200.", "HSE06 relaxations and searches for lower states under strain of the perfect supercell, in the DFT code (256 atoms): 186 s on one H100.", "HSE06 relaxations and searches for lower states under strain, in the DFT code (256 atoms): 838 s on one H100.", "DD-r²SCAN relaxation and search for lower states of the perfect supercell, in the DFT code (256 atoms): 119 s on one H200.", "DD-r²SCAN relaxation and search for lower states, in the DFT code (256 atoms): 145 s on one H100.", "r²SCAN relaxation and search for lower states of the perfect supercell, in the DFT code (256 atoms): 238 s on 32 vCPUs (AMD EPYC).", "r²SCAN relaxation and search for lower states, in the DFT code (256 atoms): 531 s on 32 vCPUs (AMD EPYC 9755)."]}